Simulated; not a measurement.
{"series": "Pairs of a vacancy of Ga with a defect on a site of In in In0.5Ga0.5As ordered in (001) planes, at the charge -1", "what_changes": "the partner", "about": "These values are gathered from the members' own records, and the series may have further members that aren't given here. A pair of members is compared in the methods that have both. The methods disagree on it if two put it in opposite orders, each by more than any stated margin, and it's otherwise too close to tell if one is within that margin. Signs are counted likewise. A percentage is null where the mean size is within the margin. Agreement between methods doesn't show that they're right.", "quantities": [{"quantity": "the relaxation volume with the Fermi level tied to the valence band's edge, in Å³", "methods_and_checks": ["Plane-wave PAW DFT, from supercells' stresses, with each method on its own lattice. Against measurements, and as a share of their mean size, HSE06 missed the volumes of 12 dopants in Si, Ge, GaAs and diamond by 20% on average, the pressure shifts of 16 levels in Si, Ge, GaAs and InP by 19%, and the traceless dipoles of 6 defects in Si and diamond by 26%, with every clear sign right. Most of those levels' shifts are largely the band's own. No other host was checked, and so no oxide or nitride."], "members": [{"member": "Si on a site of In", "HSE06": -27.8, "DD-r²SCAN": -27.2, "r²SCAN": -29.2, "HSEsol": -30.6}, {"member": "Sn on a site of In", "HSE06": -12.4, "DD-r²SCAN": -12.4}], "agreement": {"margin": 0.7, "all methods": {"on_each_member's_sign": {"agree": 2, "disagree": 0}, "on_each_pair's_order": {"agree": 1, "disagree": 0}}, "DD-r²SCAN against HSE06": {"on_each_member's_sign": {"agree": 2, "disagree": 0}, "on_each_pair's_order": {"agree": 1, "disagree": 0}, "mean_difference": 0.3, "mean_absolute_difference_as_percent_of_the_mean_size": 1.5, "mean_absolute_difference_in_changes_between_members_as_percent_of_their_mean_size": 3.9}}}]}